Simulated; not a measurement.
{"formula": "HgAlIO6", "space_group": "P-31c", "property": "effective masses", "method": {"name": "r²SCAN without spin–orbit coupling or phonons, as the bare bands' conductivity masses, averaged over each edge's carriers at 300 K", "program": "The DFT code and BoltzTraP2 26.3.1"}, "notes": ["A carrier's mass is the harmonic mean over directions.", "The distance to the next band is the least at one k-point, among the states within 0.1 eV of the edge.", "Spin–orbit coupling on its heavy atoms can change the masses markedly.", "The remaining notes are on the crystal's structure and ground state.", "The gap in r²SCAN is typically 20 to 30% too narrow, by our tests."], "caution": "Some of these results are doubtful; see the notes after them.", "values": {"electron_mass_mₑ": 0.29, "electron_masses_by_direction_mₑ": {"in the ab plane": 0.29, "along c": 0.3}, "electron_density_of_states_mass_mₑ": 0.29, "effective_density_of_conduction_states_at_300_K_per_cm3": 3.8e+18, "conduction_bottom_at": "Γ", "distance_to_the_next_conduction_band_eV": 1.59, "hole_mass_mₑ": 1.1, "hole_masses_by_direction_mₑ": {"in the ab plane": 1.4, "along c": 0.78}, "hole_density_of_states_mass_mₑ": 6.0, "effective_density_of_valence_states_at_300_K_per_cm3": 3.7e+20, "valence_top_at": "M", "distance_to_the_next_valence_band_eV": 0.0}, "structure": {"cell": {"a": 5.034, "c": 9.968}, "sites": [["Hg", "2b", 0, 0, 0], ["Al", "2c", "1/3", "2/3", 0.25], ["I", "2d", "2/3", "1/3", 0.25], ["O", "12i", 0.0031, 0.377, 0.6453]], "relaxed_in": "r²SCAN", "starting_structure": "a guess, made by putting other elements into another crystal's structure, and relaxing or resizing it with learned potentials"}, "ground_state": {"method": "r²SCAN", "program": "dft", "energy_above_hull_meV_per_atom": 0, "magnetic_order": "none"}, "notes_on_the_results": {"notes": ["The gap of these bands, 1.51 eV, is well under HSE06's with spin–orbit coupling, 2.52, so a light band's mass is probably too light."], "on_the_method": {"known_error": "These bands' gap is far from HSE06's, which our tests don't cover, and a light band's mass can then be off by a factor of two or more."}}, "run_times": {"this_property": ["r²SCAN single point with band energies, 2 runs (18 atoms, 48 k-points): 11 s (bands at 40 k-points) and 12 s (bands at 11 k-points) on 4 vCPUs (Intel Xeon).", "r²SCAN single point with band energies, 4 runs (18 atoms, 48 k-points): from 15 s (bands at 256 k-points) to 28 s (bands at 320 k-points) on 16 vCPUs (Intel Xeon), summing to 80 s.", "BoltzTraP2, band interpolation and Boltzmann transport (18 atoms, 5 bands, 529 irreducible k-points): 44 s on 4 vCPUs (AMD EPYC).", "Together these used 26 vCPU-minutes."]}}